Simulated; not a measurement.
{"material": "Sc2RuIn", "structure_type": "space group P4/mmm", "space_group": "P4/mmm (123)", "method": "Plane-wave PAW DFT, on a perfect, fully ordered crystal. r²SCAN, PBEsol and RPBE each relaxed it at 0 K within its space group, and searched its primitive cell for a lower electronic or magnetic state. Each keeps its own lattice. The main method is r²SCAN, whose lattice and moments any further method takes, with no such search. Spin–orbit coupling is left out unless it's named. The values are thermal means at 295 K over the interpolated bands' Fermi surface, of both spins. ρλ is the resistivity times the mean free path if every state has the same path, and at equal specularity and reflection a lower one usually means that walls and grain boundaries cost less. Its mean is that of the mean conductivity. The ballistic conductance is per area of the named plane. Sheets are counted in the double-zone scheme where the space group sticks bands together. These values have no lab check of their own.", "conventional_cell_by_method": {"r²SCAN": {"a_A": 3.2965, "c_A": 7.1168}, "PBEsol": {"a_A": 3.259, "c_A": 7.0867}, "RPBE": {"a_A": 3.3252, "c_A": 7.3283}}, "primitive_cell_in_r²SCAN": {"vectors_A": [[3.2965, 0.0, 0.0], [0.0, 3.2965, 0.0], [0.0, 0.0, 7.1168]], "fractional_sites": [["Sc", 0.0, 0.0, 0.2117], ["Sc", 0.0, 0.0, 0.7883], ["Ru", 0.5, 0.5, 0.0], ["In", 0.5, 0.5, 0.5]]}, "by_method": {"r²SCAN": {"rho_lambda_1e-16_ohm_m2": {"along a": 23.4, "along c": 12.4, "mean": 18.1}, "ballistic_conductance_1e15_S_m2": {"(001)": 0.476, "(100)": 0.307, "(110)": 0.349, "(101)": 0.382, "(111)": 0.388, "mean over all planes": 0.415}, "area_of_both_spins_per_A2": 16.9, "mean_speed_1e5_m_s": 6.93, "states_per_eV_and_atom": 0.307}, "PBEsol": {"rho_lambda_1e-16_ohm_m2": {"along a": 21.5, "along c": 11.8, "mean": 16.9}, "ballistic_conductance_1e15_S_m2": {"(001)": 0.501, "(100)": 0.334, "(110)": 0.379, "(101)": 0.409, "(111)": 0.417, "mean over all planes": 0.444}, "area_of_both_spins_per_A2": 18.1, "mean_speed_1e5_m_s": 6.37, "states_per_eV_and_atom": 0.348}, "RPBE": {"rho_lambda_1e-16_ohm_m2": {"along a": 23.5, "along c": 12.2, "mean": 18.0}, "ballistic_conductance_1e15_S_m2": {"(001)": 0.478, "(100)": 0.304, "(110)": 0.349, "(101)": 0.38, "(111)": 0.388, "mean over all planes": 0.417}, "area_of_both_spins_per_A2": 17.0, "mean_speed_1e5_m_s": 6.25, "states_per_eV_and_atom": 0.356}, "r²SCAN with spin–orbit coupling": {"rho_lambda_1e-16_ohm_m2": {"along a": 23.9, "along c": 12.4, "mean": 18.3}, "ballistic_conductance_1e15_S_m2": {"(001)": 0.473, "(100)": 0.304, "(110)": 0.341, "(101)": 0.378, "(111)": 0.38, "mean over all planes": 0.41}, "area_of_both_spins_per_A2": 16.7, "mean_speed_1e5_m_s": 6.85, "states_per_eV_and_atom": 0.307}, "LAK": {"rho_lambda_1e-16_ohm_m2": {"along a": 24.1, "along c": 12.9, "mean": 18.7}, "ballistic_conductance_1e15_S_m2": {"(001)": 0.46, "(100)": 0.3, "(110)": 0.339, "(101)": 0.37, "(111)": 0.375, "mean over all planes": 0.402}, "area_of_both_spins_per_A2": 16.4, "mean_speed_1e5_m_s": 7.1, "states_per_eV_and_atom": 0.291}, "TASK": {"rho_lambda_1e-16_ohm_m2": {"along a": 24.4, "along c": 12.3, "mean": 18.4}, "ballistic_conductance_1e15_S_m2": {"(001)": 0.477, "(100)": 0.294, "(110)": 0.337, "(101)": 0.374, "(111)": 0.379, "mean over all planes": 0.408}, "area_of_both_spins_per_A2": 16.6, "mean_speed_1e5_m_s": 7.62, "states_per_eV_and_atom": 0.276}, "HSE06": {"rho_lambda_1e-16_ohm_m2": {"along a": 25.6, "along c": 13.0, "mean": 19.4}, "ballistic_conductance_1e15_S_m2": {"(001)": 0.451, "(100)": 0.282, "(110)": 0.322, "(101)": 0.354, "(111)": 0.359, "mean over all planes": 0.387}, "area_of_both_spins_per_A2": 15.8, "mean_speed_1e5_m_s": 8.23, "states_per_eV_and_atom": 0.242}}, "mean_rho_lambda": {"range_across_methods_as_percent_of_their_mean": 14.0, "over_copper's_in_the_same_functional": {"r²SCAN": 2.75, "PBEsol": 2.59, "RPBE": 2.6, "r²SCAN with spin–orbit coupling": 2.78, "LAK": 2.83, "TASK": 2.79, "HSE06": 2.94}}, "sheets_in_r²SCAN_at_0_K_with_at_least_1_percent_of_the_area": [{"copies": 1, "form": "open", "percent_of_the_area": 83.0, "mean_speed_1e5_m_s": 7.26}, {"copies": 1, "form": "closed, around holes", "percent_of_the_area": 6.6, "mean_speed_1e5_m_s": 4.95}, {"copies": 1, "form": "closed, around holes", "percent_of_the_area": 2.9, "mean_speed_1e5_m_s": 6.11}, {"copies": 4, "form": "closed, around holes", "percent_of_the_area": 7.5, "mean_speed_1e5_m_s": 5.14}], "percent_of_the_projected_states_within_0.1_eV_of_the_Fermi_level_in_r²SCAN": {"Sc s": 3, "Sc p": 2, "Sc d": 49, "Ru s": 1, "Ru p": 3, "Ru d": 16, "In s": 2, "In p": 24, "In d": 1}, "run_times": ["r²SCAN relaxation of the crystal, with a search for lower electronic states, in the DFT code (4 atoms): 68 s on 32 vCPUs (AMD EPYC).", "PBEsol relaxation of the crystal, with a search for lower electronic states, in the DFT code (4 atoms): 39 s on 32 vCPUs (Intel Xeon).", "RPBE relaxation of the crystal, with a search for lower electronic states, in the DFT code (4 atoms): 151 s on 32 vCPUs (Intel Xeon).", "r²SCAN Fermi surface, in the DFT code (4 atoms): 11 s on 16 vCPUs (AMD EPYC).", "PBEsol Fermi surface, in the DFT code (4 atoms): 9 s on 16 vCPUs (Intel Xeon 6975P-C).", "RPBE Fermi surface, in the DFT code (4 atoms): 9 s on 16 vCPUs (AMD EPYC).", "r²SCAN with spin–orbit coupling Fermi surface, in the DFT code (4 atoms): 23 s on 16 vCPUs (Intel Xeon).", "LAK Fermi surface, in the DFT code (4 atoms): 16 s on 16 vCPUs (Intel Xeon 6975P-C).", "TASK Fermi surface, in the DFT code (4 atoms): 11 s on 16 vCPUs (AMD EPYC).", "HSE06 Fermi surface, in the DFT code (4 atoms): 34 s on 16 vCPUs (Intel Xeon)."]}